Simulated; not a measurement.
{"formula": "Rb2B4O5(OH)4·H2O", "space_group": "P-1", "property": "orbital make-up of the electronic states", "method": {"name": "r²SCAN, with Löwdin's projections of the states", "program": "our DFT code", "known_error": "In our tests on 61 crystals, our DFT code and VASP agreed within 0.05 eV on a centre and 1 point on a share nine times in ten, but another choice of orbitals often changes a share by 10 to 60% of itself, and typically moves a centre by 0.1 eV, or by 0.3 for an early metal's d and 0.7 for a metal's p."}, "notes": ["Our DFT code projects the states on free atoms' orbitals, made orthogonal by Löwdin's method, and our own script averages over energy, so counts and shares are approximate.", "A shell's centre is the mean energy of the middle 80% of its filled states, over all its element's atoms, and its marks are the means around their 10% and 90% points. Its count includes its share of the bonds, so a formally empty shell has one too.", "What a shell has below the lowest energy that is counted, as in the 2s bands of N, O and F, is left out, so its count can be short.", "Energies are from the valence-band top, and states are counted down to −12 eV, or −17 for Rb 4p. A shell may have gaps between its marks, so its centre is a mean and needn't be a level. Weight in a distant band can pull a mark far out, and the centre too.", "The shares of the highest filled and the lowest empty state are means over any states that are degenerate with them. Those within 0.3 eV can differ, since a flatter band nearby can outweigh that state.", "These states are calculated without spin–orbit coupling, which would split Rb 4p.", "The remaining notes are on the crystal's structure and ground state.", "The gap in r²SCAN is typically 20 to 30% too narrow, by our tests."], "caution": "Some of these results are doubtful; see the notes after them.", "values": {"filled_shells": {"Rb 4p": {"electrons_per_atom": 6.0, "centre_eV": -8.33, "lower_mark_eV": -8.5, "upper_mark_eV": -7.9}, "H 1s": {"electrons_per_atom": 0.4, "centre_eV": -6.17, "lower_mark_eV": -7.9, "upper_mark_eV": -3.4}, "B 2p": {"electrons_per_atom": 1.1, "centre_eV": -4.74, "lower_mark_eV": -7.3, "upper_mark_eV": -2.3}, "O 2p": {"electrons_per_atom": 5.0, "centre_eV": -2.87, "lower_mark_eV": -7.1, "upper_mark_eV": -0.4}}, "shares_within_0.3_eV_of_the_valence_band_top_percent": {"O 2p": 98, "B 2p": 1, "the rest": 1}, "shares_within_0.3_eV_of_the_conduction_band_bottom_percent": {"H 1s": 11, "O 2p": 3, "B 2p": 1, "the rest": 85}, "shares_of_the_highest_filled_state_percent": {"O 2p": 98, "B 2p": 1, "the rest": 1}, "shares_of_the_lowest_empty_state_percent": {"H 1s": 10, "O 2p": 2, "B 2p": 1, "the rest": 87}}, "structure": {"cell": {"a": 7.247, "b": 8.027, "c": 9.154, "alpha": 68.27, "beta": 86.82, "gamma": 74.92}, "sites": [["Rb", "2i", 0.0923, 0.1168, 0.2087], ["Rb", "2i", 0.2027, 0.5889, 0.1954], ["H", "2i", 0.0969, 0.7488, 0.4952], ["H", "2i", 0.3506, 0.6562, 0.8231], ["H", "2i", 0.3697, 0.9235, 0.0568], ["H", "2i", 0.3664, 0.6386, 0.5217], ["H", "2i", 0.4525, 0.2118, 0.3653], ["H", "2i", 0.5031, 0.1015, 0.2489], ["B", "2i", 0.1596, 0.238, 0.5732], ["B", "2i", 0.2729, 0.1171, 0.8502], ["B", "2i", 0.3011, 0.4274, 0.8213], ["B", "2i", 0.4675, 0.2654, 0.6467], ["O", "2i", 0.0218, 0.2755, 0.4579], ["O", "2i", 0.127, 0.1502, 0.7271], ["O", "2i", 0.2223, 0.2835, 0.8979], ["O", "2i", 0.2649, 0.9511, 0.9817], ["O", "2i", 0.2666, 0.5736, 0.8731], ["O", "2i", 0.3224, 0.2925, 0.524], ["O", "2i", 0.3462, 0.746, 0.4221], ["O", "2i", 0.4138, 0.4313, 0.695], ["O", "2i", 0.4644, 0.1014, 0.7839], ["O", "2i", 0.4726, 0.2258, 0.2558]], "relaxed_in": "r²SCAN", "starting_structure": "a guess, made by putting other elements into another crystal's structure, and relaxing or resizing it with learned potentials"}, "ground_state": {"method": "r²SCAN", "program": "our DFT code", "energy_above_hull_meV_per_atom": 0, "magnetic_order": "none"}, "notes_on_the_results": {"notes": ["The highest energy at which Rb 4p holds most of the states is −8.12 eV, with no empty range between that and the next filled states.", "The rest of the states lies in shells that aren't named, such as most elements' outer s, or in no orbital, as between the atoms. At the conduction-band bottom it is so large that the named shells are a poor description. Most metals' empty p shells aren't projected on, so their neighbours' counts and shares take in part of that weight."]}, "run_times": {"this_property": ["Our DFT code, r²SCAN single point with density of states (44 atoms, 48 k-points, 448-point k-mesh for the density of states): 2.7 min on 16 vCPUs (Intel Xeon)."]}}